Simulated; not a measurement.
{"formula": "MgFe3Rh4", "space_group": "R-3m", "property": "plasma frequency and Fermi velocity", "method": {"name": "r²SCAN", "program": "The DFT code and BoltzTraP2 26.3.1", "known_error": "In our tests on 28 metals, its plasma frequencies missed the measured ones by 13% in the median and were mostly too high, most of all in the magnets Fe and FeSn, at 1.7 and 2.6 times the measured."}, "notes": ["BoltzTraP2 interpolated the bands from 213 irreducible k-points. The sums over the Fermi surface are at 300 K, without spin–orbit coupling. The plasma frequency is Drude's, unscreened. All electrons are taken to have one mean free path λ, which isn't calculated. Correlations that make electrons heavier are left out.", "These are the figures of the magnetic order that is given, and can change much with that order.", "The remaining notes are on the crystal's structure and ground state.", "r²SCAN can give a metal moments that are too large, or that the real one lacks, and can choose the wrong order."], "caution": "The crystal's structure or ground state is in some doubt; see the notes after the results.", "structure": {"cell": {"a": 4.26, "c": 20.897}, "sites": [["Mg", "3a", 0, 0, 0], ["Fe", "3b", 0, 0, 0.5], ["Fe", "6c", 0, 0, 0.2513], ["Rh", "6c", 0, 0, 0.1281], ["Rh", "6c", 0, 0, 0.3781]], "relaxed_in": "r²SCAN", "starting_structure": "a guess, made by putting other elements into another crystal's structure, and relaxing or resizing it with learned potentials"}, "values": {"plasma_frequency_eV": 4.22, "rms_fermi_velocity_1e5_m_per_s": 5.66, "resistivity_times_mean_free_path_1e-16_ohm_m2": 22.8, "lowest_plasma_frequency_eV": 4.2, "highest_plasma_frequency_eV": 4.26, "resistivity_times_mean_free_path_along_best_axis_1e-16_ohm_m2": 21.8, "resistivity_times_mean_free_path_along_worst_axis_1e-16_ohm_m2": 25.3, "spin_polarisation_of_current_percent": 89}, "ground_state": {"method": "r²SCAN", "program": "dft", "energy_above_hull_meV_per_atom": 0, "magnetic_order": "ferromagnetic"}, "notes_on_the_results": {"notes": ["The plasma frequency is 4.20 eV in the ab plane and 4.26 along c, with a root mean square of 4.22.", "The resistivity times λ is 21.8 × 10⁻¹⁶ Ω m² in the ab plane and 25.3 along c, with a harmonic mean of 22.8.", "The mean plasma frequency is 4.11 eV for the majority spin and 0.97 eV for the minority spin, which add in squares. In these sums the two spins have 0.08 and 0.21 states per eV and atom, with root-mean-square velocities of 10.4 and 1.54 × 10⁵ m/s. With one relaxation time, the current's spin polarisation is 89%, in favour of the majority spin.", "The remaining notes are on the crystal's structure and ground state.", "The ground state leaves out spin–orbit coupling, which is strong on Rh, and can change or remove the moments, and with them the order and any gap."]}, "run_times": {"this_property": ["r²SCAN single point with band energies, 3 runs (8 atoms, 864 k-points, spin-polarised): from 14 s (bands at 98 k-points) to 24 s (bands at 320 k-points) on 16 vCPUs (AMD EPYC), summing to 59 s.", "BoltzTraP2, band interpolation and Boltzmann transport, 2 runs (8 atoms, 9 bands): 17 s (98 irreducible k-points) and 17 s (213 irreducible k-points) on 4 vCPUs (AMD EPYC).", "Together these used 18 vCPU-minutes."]}}